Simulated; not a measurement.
{"material": "R3m BaTiO₃(11-20) on Fm-3m RbF(100)", "family": "junctions of semiconductors and insulators", "design": {"substrate": "RbF", "film": "BaTiO3 R3m", "fit": 1}, "method": "One abrupt interface between two stoichiometric slabs in vacuum, at 0 K, with the film strained to the substrate. Indices are on the axes of each space group's standard setting. Each crystal was relaxed beforehand in r²SCAN+rVV10 in VASP. The learned potential PET-MAD ranked its faces and endings, and with D3 chose the arrangement, and but for magnetic metals and some other magnets set the film's thinning and inner displacements and each slab's far face, which DFT holds as they are. r²SCAN+rVV10 in our DFT code (PAW, 480 eV, dipole correction) relaxed up to 6 Å on each side of the interface, and the same atoms of each slab alone, for up to three pairs of endings. The values are those of the pair with the highest work of separation less the cost of its two cuts, which is the potential's less what the bare slabs gain in DFT. Band edges are those of the unstrained bulk crystals in HSE06, plus any spin–orbit shift from r²SCAN in VASP, lined up by the atoms' potentials in each slab's middle, and followed to the interface along any field there.", "check_against_measurements": {"summary": "The valence offsets were compared with published measurements on 103 pairs, whatever face was measured, and the conduction offsets on 40, many of them derived from measured gaps. They were 0.91 and 0.93 eV off (root mean square). Half of the valence offsets were within 0.38 eV, but 19 missed by over 1 eV, and the worst by 3.9 eV. Sorted afterwards, those with a face that is said to be made neutral by a partly filled plane, or with a warning of a field, did no better than predicting no change, and those with a gap of over 6 eV were about 1.2 eV off. The work and the dipole are unchecked. About a fifth of the library was added after this comparison: most of its magnets, ordered alloys and semimetals, every crystal of over 24 atoms, and those with Pr, Nd or a noble gas.", "properties": {"valence offset": {"bar": "missed, with a mean error in a change of 0.92 eV, against a bar of 0.35 and 1.76 for predicting no change", "least_change_taken_as_resolved": "0.95 eV"}, "conduction offset": {"bar": "missed, with a mean error in a change of 0.70 eV, against a bar of 0.35 and 1.42 for predicting no change", "least_change_taken_as_resolved": "0.95 eV"}}}, "known_limit": "Our DFT code often warns that a k-mesh, which is shifted off Γ, lacks the crystal's symmetry. For 107 bulk crystals with that warning, the HSE06 gaps were within 0.1 eV of VASP's. Its effect on the slabs is untested.", "warnings": ["Nothing tests how far the two crystals would react in time, or whether this interface could be grown. Other faces, endings or oxygen contents can give very different values."], "caution": "Some of these results are doubtful; see the notes after them.", "substrate": {"formula": "RbF", "space_group": "Fm-3m", "lattice_lengths_A": [5.588, 5.588, 5.588], "face": "(100)", "cells_in_the_ending": 1, "outer_planes_before_relaxing": "RbF, RbF at 2.8 Å", "on_the_relaxed_bare_face": "each element's outermost atom lies at a depth of 0.0 Å for Rb and 0.1 Å for F", "hse06_gap_eV": 7.74, "r2scan_rvv10_gap_without_spin_orbit_coupling_eV": 6.35, "spin_orbit_coupling_included": true, "bare_ionisation_energy_eV": 7.3, "bare_electron_affinity_eV": -0.44}, "film": {"formula": "BaTiO3", "space_group": "R3m", "lattice_lengths_A": [5.654, 5.654, 6.944], "face": "(11-20)", "cells_in_the_ending": 1, "outer_planes_before_relaxing": "O, BaTiO at 1.4 Å, O₂ at 2.8 Å (the cut goes through a plane of O₂, and leaves it partly filled, with O)", "on_the_relaxed_bare_face": "each element's outermost atom lies at a depth of 0.0 Å for O, 1.1 Å for Ba and 1.2 Å for Ti", "note": "The lattice lengths are the unstrained crystal's, and the bare levels the strained film's.", "hse06_gap_eV": 3.67, "r2scan_rvv10_gap_without_spin_orbit_coupling_eV": 2.6, "spin_orbit_coupling_included": true, "bare_ionisation_energy_eV": 6.94, "bare_electron_affinity_eV": 3.27}, "fit": "2 cells of BaTiO₃(11-20) on 3 of RbF(100), with [1-10-1] along [011], in 46.8 Å² and 112 atoms; the film is strained by +4.6% and −1.3% in the plane and +0.8% along its normal", "values": {"valence_offset_eV": 3.21, "conduction_offset_eV": -0.87, "work_of_separation_J_per_m2": 0.59, "shortest_distance_across_A": 2.17, "interface_dipole_eV": 2.84, "alignment": "straddling (type I), with the lower conduction edge in BaTiO₃ and the higher valence edge in BaTiO₃"}, "standard_errors": {}, "definitions": {"valence_offset_eV": "The film's valence edge less the substrate's.", "conduction_offset_eV": "The film's conduction edge less the substrate's.", "work_of_separation_J_per_m2": "The energy to part the interface into two relaxed slabs, with the film still strained.", "shortest_distance_across_A": "The shortest distance between an atom of the substrate and one of the film.", "interface_dipole_eV": "How far joining raises the film's levels against the substrate's, from where a common vacuum level puts them."}, "search": ["the learned potential PET-MAD, with D3's dispersion, relaxed 32 placings, and has a work of separation of 0.70 J/m² for this one", "RbF ends, before relaxing and in one cell of its face, in RbF, RbF at 2.8 Å", "BaTiO₃ ends, before relaxing and in one cell of its face, in O, BaTiO at 1.4 Å, O₂ at 2.8 Å (the cut goes through a plane of O₂, and leaves it partly filled, with O)"], "other_endings": [], "bonding": "shortest distance across 2.17 Å (Ti–F, the film's atom first); contacts within 1.17 times their covalent radii and 0.7 Å of both atoms' shortest: Ti–F 2.1 per nm² at 2.17 Å, O–Rb 10.7 per nm² at 2.71–3.05 Å, Ba–F 6.4 per nm² at 2.86–2.96 Å, Ti–Rb 2.1 per nm² at 3.52 Å", "structure": {"cell_A": [[3.951, 0.0, 0.0], [0.0, 11.854, 0.0], [0.0, 0.0, 51.84]], "symbols": "Rb F Rb F Rb F Rb F Rb F Rb F Rb F Rb F Rb F Rb F Rb F Rb F Rb F Rb F Rb F Rb F Rb F Rb F Rb F Rb F Rb F O Ba Ti O O O Ba Ti O O O Ba Ti O O O Ba Ti O O O Ba Ti O O O Ba Ti O O O Ba Ti O O O Ba Ti O O O Ba Ti O O O Ba Ti O O O Ba Ti O O O Ba Ti O O O Ba Ti O O O Ba Ti O O", "substrate_atoms": 42, "positions_from_the_learned_potential_A": [[0.0, 3.95, 6.69], [1.98, 1.98, 6.74], [1.99, 1.98, 9.49], [0.0, 3.96, 9.46], [0.0, 0.0, 12.29], [1.98, 1.98, 12.29], [1.98, 1.98, 15.08], [3.95, 0.0, 15.08], [0.0, 0.0, 17.88], [1.98, 1.98, 17.88], [2.0, 1.96, 20.58], [0.03, 0.17, 21.39], [2.05, 0.2, 23.94], [0.09, 2.22, 25.47], [0.0, 7.9, 6.69], [1.98, 5.93, 6.74], [1.99, 5.94, 9.49], [0.0, 7.91, 9.46], [0.0, 3.95, 12.29], [1.98, 5.93, 12.29], [1.98, 5.93, 15.08], [3.95, 3.95, 15.08], [0.0, 3.95, 17.88], [1.98, 5.93, 17.88], [2.02, 5.98, 20.54], [0.02, 3.83, 20.63], [0.07, 3.98, 23.38], [2.04, 5.64, 23.1], [0.0, 0.0, 6.69], [1.98, 9.88, 6.74], [1.99, 9.89, 9.49], [0.0, 0.0, 9.46], [0.0, 7.9, 12.29], [1.98, 9.88, 12.29], [1.98, 9.88, 15.08], [3.95, 7.9, 15.08], [0.0, 7.9, 17.88], [1.98, 9.88, 17.88], [2.02, 9.83, 21.08], [0.04, 7.97, 20.76], [0.05, 7.53, 23.65], [2.03, 9.37, 24.0], [0.08, 11.16, 45.15], [2.05, 9.73, 44.05], [0.07, 0.57, 43.98], [2.06, 1.05, 44.05], [0.08, 11.36, 42.52], [0.08, 2.56, 42.61], [2.05, 0.89, 41.14], [0.05, 3.73, 41.19], [2.07, 9.88, 41.18], [0.09, 2.51, 39.79], [0.08, 11.41, 39.71], [2.04, 9.75, 38.32], [0.04, 0.75, 38.32], [2.08, 1.0, 38.32], [0.09, 11.41, 36.94], [0.08, 2.52, 36.86], [2.04, 0.86, 35.47], [0.04, 3.72, 35.47], [2.08, 9.89, 35.47], [0.09, 2.51, 34.09], [0.08, 11.41, 34.01], [2.04, 9.75, 32.62], [0.04, 0.75, 32.62], [2.08, 1.0, 32.62], [0.08, 11.38, 31.27], [0.09, 2.47, 31.17], [2.05, 0.82, 29.78], [0.06, 3.68, 29.78], [2.06, 9.84, 29.74], [0.08, 2.51, 28.39], [0.08, 11.31, 28.38], [2.05, 9.72, 26.79], [0.07, 0.64, 26.93], [2.06, 0.94, 26.98], [0.07, 11.25, 25.69], [0.08, 5.23, 45.15], [2.05, 3.8, 44.05], [0.07, 6.5, 43.98], [2.06, 6.98, 44.05], [0.08, 5.44, 42.52], [0.08, 8.48, 42.61], [2.05, 6.81, 41.14], [0.05, 9.66, 41.19], [2.07, 3.96, 41.18], [0.09, 8.44, 39.79], [0.08, 5.48, 39.71], [2.04, 3.82, 38.32], [0.04, 6.68, 38.32], [2.08, 6.93, 38.32], [0.09, 5.48, 36.94], [0.08, 8.44, 36.86], [2.04, 6.79, 35.47], [0.04, 9.64, 35.47], [2.08, 3.96, 35.47], [0.09, 8.44, 34.09], [0.08, 5.48, 34.01], [2.04, 3.82, 32.62], [0.04, 6.68, 32.62], [2.08, 6.93, 32.62], [0.08, 5.45, 31.28], [0.08, 8.4, 31.11], [2.05, 6.79, 29.83], [0.07, 9.64, 29.69], [2.07, 3.92, 29.79], [0.08, 8.44, 28.29], [0.08, 5.39, 28.45], [2.04, 3.7, 26.88], [0.08, 6.52, 27.06], [2.05, 6.97, 26.96], [0.07, 5.36, 25.76]], "relaxed_positions_A": [[0.0, 3.95, 6.69], [1.98, 1.98, 6.74], [1.99, 1.98, 9.49], [0.0, 3.96, 9.46], [0.0, 0.0, 12.29], [1.98, 1.98, 12.29], [1.98, 1.98, 15.08], [3.95, 0.0, 15.08], [0.0, 0.0, 17.88], [1.98, 1.98, 17.88], [2.0, 1.96, 20.61], [0.02, 0.14, 21.16], [2.05, 0.21, 24.02], [0.08, 2.22, 25.46], [0.0, 7.9, 6.69], [1.98, 5.93, 6.74], [1.99, 5.94, 9.49], [0.0, 7.91, 9.46], [0.0, 3.95, 12.29], [1.98, 5.93, 12.29], [1.98, 5.93, 15.08], [3.95, 3.95, 15.08], [0.0, 3.95, 17.88], [1.98, 5.93, 17.88], [2.01, 6.0, 20.55], [0.02, 3.84, 20.61], [0.06, 4.02, 23.42], [2.03, 5.66, 23.08], [0.0, 0.0, 6.69], [1.98, 9.88, 6.74], [1.99, 9.89, 9.49], [0.0, 0.0, 9.46], [0.0, 7.9, 12.29], [1.98, 9.88, 12.29], [1.98, 9.88, 15.08], [3.95, 7.9, 15.08], [0.0, 7.9, 17.88], [1.98, 9.88, 17.88], [2.01, 9.84, 21.11], [0.03, 7.96, 20.68], [0.05, 7.54, 23.71], [2.03, 9.39, 23.92], [0.07, 11.12, 45.16], [2.05, 9.69, 44.06], [0.07, 0.54, 43.99], [2.05, 1.01, 44.06], [0.08, 11.33, 42.53], [0.08, 2.52, 42.62], [2.04, 0.85, 41.15], [0.05, 3.69, 41.2], [2.07, 9.85, 41.19], [0.08, 2.48, 39.8], [0.08, 11.37, 39.72], [2.04, 9.71, 38.33], [0.04, 0.72, 38.33], [2.08, 0.96, 38.33], [0.08, 11.37, 36.95], [0.08, 2.48, 36.87], [2.04, 0.82, 35.48], [0.04, 3.68, 35.48], [2.08, 9.86, 35.48], [0.08, 2.48, 34.1], [0.08, 11.37, 34.02], [2.04, 9.71, 32.63], [0.04, 0.72, 32.63], [2.08, 0.96, 32.63], [0.08, 11.34, 31.26], [0.08, 2.44, 31.16], [2.04, 0.81, 29.79], [0.06, 3.67, 29.79], [2.06, 9.83, 29.75], [0.08, 2.49, 28.38], [0.08, 11.31, 28.38], [2.04, 9.73, 26.86], [0.07, 0.64, 26.95], [2.05, 0.93, 26.98], [0.07, 11.25, 25.7], [0.07, 5.2, 45.16], [2.05, 3.76, 44.06], [0.07, 6.47, 43.99], [2.05, 6.94, 44.06], [0.08, 5.4, 42.53], [0.08, 8.45, 42.62], [2.04, 6.78, 41.15], [0.05, 9.62, 41.2], [2.07, 3.92, 41.19], [0.08, 8.41, 39.8], [0.08, 5.44, 39.72], [2.04, 3.79, 38.33], [0.04, 6.64, 38.33], [2.08, 6.89, 38.33], [0.08, 5.44, 36.95], [0.08, 8.41, 36.87], [2.04, 6.75, 35.48], [0.04, 9.61, 35.48], [2.08, 3.93, 35.48], [0.08, 8.41, 34.1], [0.08, 5.44, 34.02], [2.04, 3.79, 32.63], [0.04, 6.64, 32.63], [2.08, 6.89, 32.63], [0.08, 5.42, 31.27], [0.08, 8.38, 31.11], [2.04, 6.78, 29.84], [0.06, 9.63, 29.72], [2.06, 3.91, 29.78], [0.07, 8.43, 28.3], [0.08, 5.38, 28.45], [2.05, 3.71, 26.9], [0.07, 6.53, 27.08], [2.05, 6.97, 26.97], [0.07, 5.38, 25.76]], "largest_force_eV_per_A": 0.032}, "notes_on_the_results": {"warnings": ["In the slab of BaTiO₃, the elements' potentials have shifted from the bulk's by amounts that differ by 0.51 eV, and their mean places its edges.", "BaTiO₃'s bare levels, and so the dipole, are those of its partly filled plane, and may be far from a real surface's. So may the line-up, where the crystals hardly bond.", "The joined cell has rearranged, moving an atom of F in RbF by 2.9 Å, and another search could end elsewhere."]}, "run_times": ["structure search with the learned potential PET-MAD and D3 (112 atoms): 297 s on 16 vCPUs (AMD EPYC).", "r²SCAN+rVV10 potentials and edges of a bulk crystal in our DFT code, 2 runs (2 to 5 atoms): 7 to 8 s each on 16 vCPUs (AMD EPYC, Intel Xeon).", "HSE06 band edges of a bulk crystal in our DFT code, 2 runs (2 to 5 atoms): 4 to 6 s each on 16 vCPUs (AMD EPYC).", "r²SCAN+rVV10 relaxation of a slab in our DFT code, 3 runs (42 to 112 atoms): 16 to 297 s each on 16 vCPUs (AMD EPYC).", "r²SCAN+rVV10 single point of a slab in our DFT code, 3 runs (42 to 112 atoms): 22 to 93 s each on 16 vCPUs (AMD EPYC, Intel Xeon)."]}